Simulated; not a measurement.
{"series": "Ordered monolayers: R–COOH → RCOO* + H*; bare rutile GeO₂(110); 3.74 molecules per nm²", "what_changes": "the tail", "about": "These values are gathered from the members' own records, and the series may have further members that aren't given here. A pair of members is compared in the methods that have both. The methods disagree on it if two put it in opposite orders, each by more than any stated margin, and it's otherwise too close to tell if one is within that margin. Signs are counted likewise. A percentage is null where the mean size is within the margin. Agreement between methods doesn't show that they're right.", "quantities": [{"quantity": "the energy of the equation, per molecule, in eV", "methods_and_checks": ["Plane-wave PAW DFT in VASP 6.6.1, at 0 K with no vibrations. rev-vdW-DF2 relaxed the structures, and r²SCAN+rVV10, optB88-vdW and BEEF-vdW are single points on those. These calculations missed our marks against measured monolayers, as their changes of work function are off by 69 to 87%, mostly too negative, and their energies are unchecked. A second, harder search of 55 random layers found a packing over 0.1 eV lower for 3 of them, by up to 0.3 eV (16%). It moved their changes of work function, which depend strongly on the packing, by about 0.14 eV (12%) on average, and by up to 1.6 eV."], "members": [{"member": "R = butyl", "rev-vdW-DF2": -2.18, "r²SCAN+rVV10": -2.48, "optB88-vdW": -2.41, "BEEF-vdW": -1.68}, {"member": "R = phenyl", "rev-vdW-DF2": -2.13, "r²SCAN+rVV10": -2.46, "optB88-vdW": -2.35, "BEEF-vdW": -1.63}, {"member": "R = octyl", "rev-vdW-DF2": -2.52, "r²SCAN+rVV10": -2.83, "optB88-vdW": -2.89, "BEEF-vdW": -1.99}, {"member": "R = 1H,1H,2H,2H-perfluorodecyl", "rev-vdW-DF2": -2.38, "r²SCAN+rVV10": -2.82, "optB88-vdW": -2.94, "BEEF-vdW": -2.15}, {"member": "R = dodecyl", "rev-vdW-DF2": -2.87, "r²SCAN+rVV10": -3.17, "optB88-vdW": -3.38, "BEEF-vdW": -2.31}, {"member": "R = octadecyl", "rev-vdW-DF2": -3.4, "r²SCAN+rVV10": -3.71, "optB88-vdW": -4.12, "BEEF-vdW": -2.75}], "agreement": {"margin": 0.1, "all methods": {"on_each_member's_sign": {"agree": 6, "disagree": 0}, "on_each_pair's_order": {"agree": 13, "disagree": 1, "too_close_to_tell": 1}}, "r²SCAN+rVV10 against rev-vdW-DF2": {"on_each_member's_sign": {"agree": 6, "disagree": 0}, "on_each_pair's_order": {"agree": 13, "disagree": 0, "too_close_to_tell": 2}, "mean_difference": -0.332, "mean_absolute_difference_as_percent_of_the_mean_size": 12.9, "mean_absolute_difference_in_changes_between_members_as_percent_of_their_mean_size": 9.2}, "optB88-vdW against rev-vdW-DF2": {"on_each_member's_sign": {"agree": 6, "disagree": 0}, "on_each_pair's_order": {"agree": 13, "disagree": 0, "too_close_to_tell": 2}, "mean_difference": -0.435, "mean_absolute_difference_as_percent_of_the_mean_size": 16.9, "mean_absolute_difference_in_changes_between_members_as_percent_of_their_mean_size": 42.4}, "BEEF-vdW against rev-vdW-DF2": {"on_each_member's_sign": {"agree": 6, "disagree": 0}, "on_each_pair's_order": {"agree": 13, "disagree": 1, "too_close_to_tell": 1}, "mean_difference": 0.495, "mean_absolute_difference_as_percent_of_the_mean_size": 19.2, "mean_absolute_difference_in_changes_between_members_as_percent_of_their_mean_size": 27.0}}}, {"quantity": "the change of work function, in eV", "methods_and_checks": ["Plane-wave PAW DFT in VASP 6.6.1, at 0 K with no vibrations. rev-vdW-DF2 relaxed the structures, and r²SCAN+rVV10, optB88-vdW and BEEF-vdW are single points on those. These calculations missed our marks against measured monolayers, as their changes of work function are off by 69 to 87%, mostly too negative, and their energies are unchecked. A second, harder search of 55 random layers found a packing over 0.1 eV lower for 3 of them, by up to 0.3 eV (16%). It moved their changes of work function, which depend strongly on the packing, by about 0.14 eV (12%) on average, and by up to 1.6 eV."], "members": [{"member": "R = butyl", "rev-vdW-DF2": -2.41, "r²SCAN+rVV10": -2.48, "optB88-vdW": -2.41, "BEEF-vdW": -2.35}, {"member": "R = phenyl", "rev-vdW-DF2": -2.81, "r²SCAN+rVV10": -2.89, "optB88-vdW": -2.82, "BEEF-vdW": -2.75}, {"member": "R = octyl", "rev-vdW-DF2": -2.5, "r²SCAN+rVV10": -2.57, "optB88-vdW": -2.5, "BEEF-vdW": -2.44}, {"member": "R = 1H,1H,2H,2H-perfluorodecyl", "rev-vdW-DF2": -1.26, "r²SCAN+rVV10": -1.32, "optB88-vdW": -1.25, "BEEF-vdW": -1.17}, {"member": "R = dodecyl", "rev-vdW-DF2": -2.5, "r²SCAN+rVV10": -2.57, "optB88-vdW": -2.49, "BEEF-vdW": -2.43}, {"member": "R = octadecyl", "rev-vdW-DF2": -2.48, "r²SCAN+rVV10": -2.54, "optB88-vdW": -2.47, "BEEF-vdW": -2.41}], "agreement": {"margin": 0.3, "all methods": {"on_each_member's_sign": {"agree": 6, "disagree": 0}, "on_each_pair's_order": {"agree": 9, "disagree": 0, "too_close_to_tell": 6}}, "r²SCAN+rVV10 against rev-vdW-DF2": {"on_each_member's_sign": {"agree": 6, "disagree": 0}, "on_each_pair's_order": {"agree": 9, "disagree": 0, "too_close_to_tell": 6}, "mean_difference": -0.0683, "mean_absolute_difference_as_percent_of_the_mean_size": 2.9, "mean_absolute_difference_in_changes_between_members_as_percent_of_their_mean_size": 1.6}, "optB88-vdW against rev-vdW-DF2": {"on_each_member's_sign": {"agree": 6, "disagree": 0}, "on_each_pair's_order": {"agree": 9, "disagree": 0, "too_close_to_tell": 6}, "mean_difference": 0.00333, "mean_absolute_difference_as_percent_of_the_mean_size": 0.3, "mean_absolute_difference_in_changes_between_members_as_percent_of_their_mean_size": 1.7}, "BEEF-vdW against rev-vdW-DF2": {"on_each_member's_sign": {"agree": 6, "disagree": 0}, "on_each_pair's_order": {"agree": 9, "disagree": 0, "too_close_to_tell": 6}, "mean_difference": 0.0683, "mean_absolute_difference_as_percent_of_the_mean_size": 2.9, "mean_absolute_difference_in_changes_between_members_as_percent_of_their_mean_size": 2.4}}}]}